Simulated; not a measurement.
{"series": "On the (110) face of a rutile dioxide, Hacac hands one acac to a metal atom, while the rest of it bonds to an O atom", "what_changes": "the compound", "about": "These values are gathered from the members' own records, and the series may have further members that aren't given here. A pair of members is compared in the methods that have both. The methods disagree on it if two put it in opposite orders, each by more than any stated margin, and it's otherwise too close to tell if one is within that margin. Signs are counted likewise. A percentage is null where the mean size is within the margin. Agreement between methods doesn't show that they're right.", "quantities": [{"quantity": "the adsorption energy, in eV", "methods_and_checks": ["A model of a step in thermal atomic layer etching. Materials and reagents are varied systematically, so this pair needn't be a known or workable etch. A star marks what is bound to the surface. Each gas is the one written molecule, though some would condense or form dimers, as those of Al and Ga do strongly. Plane-wave PAW DFT on slabs in the DFT code, with no zero-point terms. A learned potential proposed the structures, r²SCAN+rVV10 converged them, and any other method is a single point on those. This sort of step hasn't been checked against measurements on surfaces. RPBE has no dispersion term, so can put a state that dispersion binds, as it does a large adsorbed molecule, far too high. The methods' agreement is therefore also counted without it. A search with twice the effort and another seed led DFT to a highest saddle or a product over 0.1 eV lower in 8 of 28 repeated cases (by up to 1.19 eV), and to another sort of outcome in 3. On bare oxides alone, it found a lower one in 4 of 7."], "members": [{"member": "SnO₂", "note": "O* + Hacac → O–H* + acac*. acac is acetylacetonate. The gap all but closes on the way. Its own record lists a doubt.", "r²SCAN+rVV10": -2.22, "HSE06-D3(BJ)": -2.09, "rev-vdW-DF2": -1.74, "RPBE": -0.22, "ωB97M-V": -2.36}, {"member": "TiO₂", "note": "O* + Hacac → O–H* + acac*. acac is acetylacetonate. Its own record lists a doubt.", "r²SCAN+rVV10": -1.7, "HSE06-D3(BJ)": -1.69, "rev-vdW-DF2": -1.38, "RPBE": 0.16, "ωB97M-V": -1.78}], "agreement": {"margin": 0.03, "all methods but RPBE": {"on_each_member's_sign": {"agree": 2, "disagree": 0}, "on_each_pair's_order": {"agree": 1, "disagree": 0}}, "all methods": {"on_each_member's_sign": {"agree": 1, "disagree": 1}, "on_each_pair's_order": {"agree": 1, "disagree": 0}}, "HSE06-D3(BJ) against r²SCAN+rVV10": {"on_each_member's_sign": {"agree": 2, "disagree": 0}, "on_each_pair's_order": {"agree": 1, "disagree": 0}, "mean_difference": 0.07, "mean_absolute_difference_as_percent_of_the_mean_size": 3.6, "mean_absolute_difference_in_changes_between_members_as_percent_of_their_mean_size": 23.1}, "rev-vdW-DF2 against r²SCAN+rVV10": {"on_each_member's_sign": {"agree": 2, "disagree": 0}, "on_each_pair's_order": {"agree": 1, "disagree": 0}, "mean_difference": 0.4, "mean_absolute_difference_as_percent_of_the_mean_size": 20.4, "mean_absolute_difference_in_changes_between_members_as_percent_of_their_mean_size": 30.8}, "ωB97M-V against r²SCAN+rVV10": {"on_each_member's_sign": {"agree": 2, "disagree": 0}, "on_each_pair's_order": {"agree": 1, "disagree": 0}, "mean_difference": -0.11, "mean_absolute_difference_as_percent_of_the_mean_size": 5.6, "mean_absolute_difference_in_changes_between_members_as_percent_of_their_mean_size": 11.5}, "RPBE against r²SCAN+rVV10": {"on_each_member's_sign": {"agree": 1, "disagree": 1}, "on_each_pair's_order": {"agree": 1, "disagree": 0}, "mean_difference": 1.93, "mean_absolute_difference_as_percent_of_the_mean_size": 98.5, "mean_absolute_difference_in_changes_between_members_as_percent_of_their_mean_size": 26.9}}}, {"quantity": "the reaction energy, in eV", "methods_and_checks": ["A model of a step in thermal atomic layer etching. Materials and reagents are varied systematically, so this pair needn't be a known or workable etch. A star marks what is bound to the surface. Each gas is the one written molecule, though some would condense or form dimers, as those of Al and Ga do strongly. Plane-wave PAW DFT on slabs in the DFT code, with no zero-point terms. A learned potential proposed the structures, r²SCAN+rVV10 converged them, and any other method is a single point on those. This sort of step hasn't been checked against measurements on surfaces. RPBE has no dispersion term, so can put a state that dispersion binds, as it does a large adsorbed molecule, far too high. The methods' agreement is therefore also counted without it. A search with twice the effort and another seed led DFT to a highest saddle or a product over 0.1 eV lower in 8 of 28 repeated cases (by up to 1.19 eV), and to another sort of outcome in 3. On bare oxides alone, it found a lower one in 4 of 7."], "members": [{"member": "SnO₂", "note": "O* + Hacac → O–H* + acac*. acac is acetylacetonate. The gap all but closes on the way. Its own record lists a doubt.", "r²SCAN+rVV10": -3.22, "HSE06-D3(BJ)": -3.16, "rev-vdW-DF2": -2.56, "RPBE": -1.08, "ωB97M-V": -3.46}, {"member": "TiO₂", "note": "O* + Hacac → O–H* + acac*. acac is acetylacetonate. Its own record lists a doubt.", "r²SCAN+rVV10": -2.28, "HSE06-D3(BJ)": -2.32, "rev-vdW-DF2": -1.87, "RPBE": -0.25, "ωB97M-V": -2.4}], "agreement": {"margin": 0.03, "all methods but RPBE": {"on_each_member's_sign": {"agree": 2, "disagree": 0}, "on_each_pair's_order": {"agree": 1, "disagree": 0}}, "all methods": {"on_each_member's_sign": {"agree": 2, "disagree": 0}, "on_each_pair's_order": {"agree": 1, "disagree": 0}}, "HSE06-D3(BJ) against r²SCAN+rVV10": {"on_each_member's_sign": {"agree": 2, "disagree": 0}, "on_each_pair's_order": {"agree": 1, "disagree": 0}, "mean_difference": 0.01, "mean_absolute_difference_as_percent_of_the_mean_size": 1.8, "mean_absolute_difference_in_changes_between_members_as_percent_of_their_mean_size": 10.6}, "rev-vdW-DF2 against r²SCAN+rVV10": {"on_each_member's_sign": {"agree": 2, "disagree": 0}, "on_each_pair's_order": {"agree": 1, "disagree": 0}, "mean_difference": 0.535, "mean_absolute_difference_as_percent_of_the_mean_size": 19.5, "mean_absolute_difference_in_changes_between_members_as_percent_of_their_mean_size": 26.6}, "ωB97M-V against r²SCAN+rVV10": {"on_each_member's_sign": {"agree": 2, "disagree": 0}, "on_each_pair's_order": {"agree": 1, "disagree": 0}, "mean_difference": -0.18, "mean_absolute_difference_as_percent_of_the_mean_size": 6.5, "mean_absolute_difference_in_changes_between_members_as_percent_of_their_mean_size": 12.8}, "RPBE against r²SCAN+rVV10": {"on_each_member's_sign": {"agree": 2, "disagree": 0}, "on_each_pair's_order": {"agree": 1, "disagree": 0}, "mean_difference": 2.08, "mean_absolute_difference_as_percent_of_the_mean_size": 75.8, "mean_absolute_difference_in_changes_between_members_as_percent_of_their_mean_size": 11.7}}}]}